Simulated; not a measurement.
{"property": "binding of a point defect to a dislocation", "host": "Ta", "host_structure": "bcc", "dislocation": "⟨100⟩ edge dislocation", "burgers_vector": "⟨100⟩, 3.28 Å long", "line": "⟨011⟩", "glide_plane": "{011}", "defect": "interstitial Ta", "series": ["Interstitials at the ⟨100⟩ edge dislocation in Ta, by defect", "Interstitial Ta at the dislocations of Ta, by dislocation", "Interstitial Ta at the ⟨100⟩ edge dislocation in bcc elements, by host"], "definition": "The defect's energy in the perfect crystal less that at its best place found at the core, each over the same cell without it, so that a positive value means attraction. The defect is defined by the atoms added and removed, and may take any shape.", "cell": "A periodic cell of 408 atoms, 9.3 Å long along the line, has two straight dislocations of opposite sign. Each lies 19 Å from the nearest other, and the cell was strained to cancel its mean normal stresses across the line, which leaves shear stresses of up to 0.1 GPa. One dislocation takes the defect.", "method": "Plane-wave PAW DFT in our DFT code, at 0 K, with no vibrations or spin–orbit coupling. Every run has a cutoff of 330 eV (the middle of its fade, and below the program's default for many elements), with our DFT code's larger frozen core for Ta, and Gaussian smearing of 0.25 eV. PBEsol relaxed the structures, at its own lattice. The values in r²SCAN and RPBE are single points on those, scaled to each one's own volume. Each supercell's energy follows our DFT code's search for lower electronic states, magnetic ones included. The reference is a perfect supercell of 252 atoms with the same length along the line. Forces are under 0.02 eV/Å, with the atoms over 11 Å across the line from the defect held, on a 1×1×2 k-mesh that is shifted by a quarter step. Half-shifted meshes of 2×2×7 and 3×3×7 in the two cells, run from the same moments with no new search, change PBEsol's binding by +0.11 eV, which is added to each method's value. They also decide between places within 0.08 eV.", "search": "At the core the learned potential PET-MAD made 96 relaxations, from unlike hollows and other places and from random leaps. DFT relaxed 4 structures: the lowest of those. The perfect crystal was searched likewise, with 4 in DFT.", "known_errors": "This kind of calculation narrowly missed its check against measurements. r²SCAN gave 9 of 13 bindings within a factor of 1.5 (median error 18%), while H in Al, N in Fe, O in Ta and Ag in Al were 36 to 70% too weak. Differences between like cases had 13 of 16 signs right, but a median error of 53%, where 50% was allowed. That covers only the hosts Al, Fe, Ni, Cu, Ag, Ta and W. In a test with embedded-atom potentials, this cell bound a vacancy 25% more strongly in W and 1% more strongly in Fe than a cell over twice as wide. In 5 DFT repeats, a line at least half as long again changed the binding by 0.015 eV (3%) on average. In 11 random cases, a search twice as wide and from another seed changed none by over 0.03 eV (3%). On nine bindings in Al, Cu, Mo and W, eight of them in smaller cells, r²SCAN in VASP differed by 0.012 eV (2%) on average, and by at most 0.035 eV (9%). On 27 in Al, Nb and Ta it differed by 0.029 eV (4%) on average, and most for Fe, whose moments differed too: by 0.12 eV (14%) in Ta, and by 0.23 eV in Nb, where our DFT code found no binding. In 58 tests of r²SCAN, PBEsol and RPBE on small cells, these settings gave forces within 0.5% of those at 600 eV with the default cores.", "doubts": ["Some of these results are doubtful; see the notes after them."], "binding_energy_eV": {"PBEsol": 5.3, "r²SCAN": 5.12, "RPBE": 5.04}, "agreement": "All find attraction. They span 0.26 eV, or 5% of their mean size.", "structures_in_PBEsol": {"about": "Of the main states. Atoms are given in Å from the middle of the defect, with z along the line, and at the core y normal to {011}. The crystal's nearest neighbours are 2.84 Å apart. An interstitial's clean site is the six nearest atoms of the clean cell.", "clean_core": {"atoms_unlike_the_crystal's_by_common_neighbour_analysis_in_4.64_ang_of_line": {"other": 10}}, "at_the_core": {"ang_from_the_core's_middle": 1.4, "side": "away from the extra half-plane (stretched)", "clean_site's_Voronoi_volume_percent_over_the_crystal's": 9.4, "nearest_atoms": "5 Ta at 1.34–2.74 Å from the defect's middle", "host_atoms_that_moved_over_0.3_bonds": 1, "moment_added_to_the_cell_muB": 0.0, "atoms": ["Ta 0.00 0.00 1.34", "Ta 0.00 0.00 -1.35", "Ta 0.05 -2.48 0.00", "Ta -1.60 2.21 -0.01", "Ta 1.71 2.15 -0.01", "Ta 2.78 -1.80 0.00", "Ta -2.74 -1.89 0.00", "Ta 0.08 2.40 2.45", "Ta 0.08 2.40 -2.47", "Ta 2.52 0.39 2.39", "Ta 2.52 0.39 -2.41", "Ta -2.34 0.32 2.67", "Ta -2.34 0.32 -2.68", "Ta 1.46 -2.23 2.40", "Ta 1.47 -2.23 -2.40", "Ta -1.44 -2.31 2.35", "Ta -1.44 -2.31 -2.35", "Ta -3.97 0.52 -0.01", "Ta 4.19 0.53 -0.01"]}, "in_the_perfect_crystal": {"nearest_atoms": "a central Ta with 8 Ta at 2.43–2.79 Å", "host_atoms_that_moved_over_0.3_bonds": 2, "moment_added_to_the_cell_muB": 0.0, "atoms": ["Ta 0.02 0.00 0.02", "Ta -1.44 0.00 -1.92", "Ta 1.48 0.00 1.97", "Ta -2.55 0.00 1.07", "Ta 0.84 -2.38 -1.16", "Ta 0.84 2.38 -1.17", "Ta 2.60 0.00 -1.01", "Ta -0.80 2.38 1.23", "Ta -0.79 -2.38 1.24", "Ta 0.85 0.00 -3.35", "Ta -0.80 0.00 3.42", "Ta -2.48 -2.41 -1.13", "Ta -2.48 2.41 -1.14", "Ta 2.53 2.41 1.19", "Ta 2.53 -2.41 1.21"]}}, "notes_on_the_results": {"doubts": ["A self-interstitial's strain reaches much farther than those of the solutes on which the cells were tested. A dislocation with an edge component can absorb it as a step of climb, so the value is for one in each cell's length of line."]}, "run_times": ["PBEsol relaxation of the host alone in the dipole's cell, with a search for lower electronic states, in our DFT code (408 atoms): 94 s on one H100.", "a search of a defect's sites and shapes, with the learned potential PET-MAD, 2 runs (252 to 408 atoms): 221 to 489 s each on 16 vCPUs (AMD EPYC, Intel Xeon).", "PBEsol relaxation of the defect in the dipole's cell, with a search for lower electronic states, in our DFT code, 4 runs (409 atoms): 89 to 104 s each on one H100.", "PBEsol single point of the host alone in the dipole's cell, on a finer mesh, in our DFT code (408 atoms): 31 s on one H100.", "PBEsol single point of the defect in the dipole's cell, on a finer mesh, in our DFT code (409 atoms): 29 s on one H100.", "r²SCAN single point of the defect in the dipole's cell, with a search for lower electronic states, in our DFT code (409 atoms): 134 s on one H100.", "r²SCAN single point of the host alone in the dipole's cell, with a search for lower electronic states, in our DFT code (408 atoms): 131 s on one H100.", "RPBE single point of the defect in the dipole's cell, with a search for lower electronic states, in our DFT code (409 atoms): 72 s on one H100.", "RPBE single point of the host alone in the dipole's cell, with a search for lower electronic states, in our DFT code (408 atoms): 87 s on one H100.", "PBEsol relaxation of the host alone in the perfect supercell, with a search for lower electronic states, in our DFT code (252 atoms): 33 s on one H100.", "PBEsol relaxation of the defect in the perfect supercell, with a search for lower electronic states, in our DFT code, 4 runs (253 atoms): 37 to 41 s each on one H100.", "PBEsol single point of the host alone in the perfect supercell, on a finer mesh, in our DFT code (252 atoms): 27 s on one H100.", "PBEsol single point of the defect in the perfect supercell, on a finer mesh, in our DFT code, 2 runs (253 atoms): 22 s each on one H100.", "r²SCAN single point of the defect in the perfect supercell, with a search for lower electronic states, in our DFT code (253 atoms): 52 s on one H100.", "r²SCAN single point of the host alone in the perfect supercell, with a search for lower electronic states, in our DFT code (252 atoms): 57 s on one H100.", "RPBE single point of the defect in the perfect supercell, with a search for lower electronic states, in our DFT code (253 atoms): 32 s on one H100.", "RPBE single point of the host alone in the perfect supercell, with a search for lower electronic states, in our DFT code (252 atoms): 38 s on one H100."]}